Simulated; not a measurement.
{"material": "P6₃/mmc RhTe(10-11) on Cmcm La₃TaO₇(110)", "family": "metals on semiconductors and insulators", "design": {"substrate": "La3TaO7", "film": "RhTe", "fit": 1}, "method": "One abrupt interface between two stoichiometric slabs in vacuum, at 0 K, with the film strained to the substrate. Indices are on the axes of each space group's standard setting. Each crystal was relaxed beforehand in r²SCAN+rVV10 in VASP. The learned potential PET-MAD ranked its faces and endings, and with D3 chose the arrangement, and but for magnetic metals and some other magnets set the film's thinning and inner displacements and each slab's far face, which DFT holds as they are. r²SCAN+rVV10 in our DFT code (PAW, 480 eV, dipole correction) relaxed up to 6 Å on each side of the interface, and the same atoms of each slab alone, for up to three pairs of endings. The values are those of the pair with the highest work of separation less the cost of its two cuts, which is the potential's less what the bare slabs gain in DFT. That pair's bare film is then compared, by its shape, with a table, made once beforehand, of the substrates that this library's calculations relaxed for the same cut of its face. Here the most like of them lies clearly above the lowest in a cell that tiles this one, of those with no more paired anions. So the film is also started from that lowest slab, strained to fit, and relaxed and run in the same way as the search's. It ends 0.19 J/m² lower, so the work of separation, the film's bare levels and the dipole are that film's. Band edges are those of the unstrained bulk crystals in HSE06, plus any spin–orbit shift, lined up by the atoms' potentials in each slab's middle, and followed to the interface along any field there. The spin–orbit shifts of La₃TaO₇ are from r²SCAN in VASP.", "check_against_measurements": {"summary": "The barriers were compared with published measurements on 249 pairs, whatever face was measured and with a pair's two barriers related by its measured gap, and were 0.45 eV off for electrons and 0.53 for holes (root mean square), with the largest misses on wide gaps. Their differences between two substrates under one metal beat predicting none, though for electrons only narrowly without the gaps of over 5 eV, but those between two metals on one substrate didn't: they were 0.44 eV off against 0.38, though 70% of those measured at 0.2 eV or more had the right sign. The works were compared with those of 62 pairs, mostly from liquid drops on ceramics or glass and then raised by 28% (the median by which the solid metals' calculated surface energies exceed their liquids' measured surface tensions), and were 0.76 J/m² too high on average, most of all on nitrides, SiC and diamond, and their differences were worse than predicting none (1.04 against 0.54 J/m²). The dipole is unchecked. Where two metals' barriers were calculated to differ by 0.65 eV or more, the measured difference was typically a third of that, so a ranking of metals is the calculation's, and may not hold in real contacts. The 25 electron barriers that were calculated at 0.6 eV or less, with 1.5 eV or more for holes, were 0.5 eV too low on average. About a fifth of the library was added after this comparison: most of its magnets, ordered alloys and semimetals, every crystal of over 24 atoms, and those with Pr, Nd or a noble gas. Eleven electron barriers with those metals, seven of them Cr's, were then 0.77 eV off, or 0.43 without Cr on BN, which was 2.2 eV too low. Three more were stopped unfinished.", "properties": {"electron barrier": {"bar": "missed, with an error in a change of substrate of 0.63 eV, against a bar of 0.40 and 1.31 for predicting no change", "least_change_taken_as_resolved": "0.65 eV"}, "hole barrier": {"bar": "missed, with an error in a change of substrate of 0.80 eV, against a bar of 0.40 and 1.71 for predicting no change", "least_change_taken_as_resolved": "0.8 eV"}}, "failed": {"a barrier's change between two metals on one substrate": "an error of 0.44 eV, against a bar of 0.40 and 0.38 for predicting no change", "work of separation": "an error in a change of 1.04 J/m², against a bar of 0.45 and 0.54 for predicting no change"}}, "known_limit": "Against measurements of liquid metals on crystals with a gap, this method's works of separation did worse than predicting no change. They are those of ideal, clean faces, and can be many times the measured ones, above all on diamond, SiC and nitrides.", "warnings": ["Nothing tests how far the two crystals would react in time, or whether this interface could be grown. Other faces, endings or oxygen contents can give very different values."], "caution": "Some of these results are doubtful; see the notes after them.", "substrate": {"formula": "La3TaO7", "space_group": "Cmcm", "lattice_lengths_A": [11.17, 7.529, 7.749], "face": "(110)", "cells_in_the_ending": 1, "outer_planes_before_relaxing": "La, LaO at 0.6 Å, O₃ at 1.1 Å, LaO₃ at 2.8 Å (the cut goes through a plane of La₂, and leaves it partly filled, with La)", "on_the_relaxed_bare_face": "each element's outermost atom lies at a depth of 0.0 Å for La, 0.2 Å for O and 2.8 Å for Ta", "hse06_gap_eV": 4.93, "r2scan_rvv10_gap_without_spin_orbit_coupling_eV": 3.94, "spin_orbit_coupling_included": true, "bare_ionisation_energy_eV": 4.72, "bare_electron_affinity_eV": -0.2}, "film": {"formula": "RhTe", "space_group": "P6_3/mmc", "lattice_lengths_A": [4.006, 4.006, 5.693], "face": "(10-11)", "cells_in_the_ending": 1, "outer_planes_before_relaxing": "Rh, RhTe at 1.4 Å, Te at 1.7 Å, Rh at 3.0 Å", "on_the_relaxed_bare_face": "each element's outermost atom lies at a depth of 0.0 Å for Te and 0.7 Å for Rh", "note": "The lattice lengths are the unstrained crystal's, and the bare levels the strained film's.", "bare_work_function_eV": 4.7}, "fit": "4 cells of RhTe(10-11) on 2 of La₃TaO₇(110), with [1-210] along [001], in 104.4 Å² and 196 atoms; the film is strained by +1.0% and −3.3% in the plane and +1.7% along its normal", "values": {"electron_barrier_eV": 2.62, "hole_barrier_eV": 2.31, "work_of_separation_J_per_m2": 0.56, "shortest_distance_across_A": 1.94, "interface_dipole_eV": 2.29}, "standard_errors": {}, "definitions": {"electron_barrier_eV": "The substrate's conduction edge less the Fermi level.", "hole_barrier_eV": "The Fermi level less the substrate's valence edge.", "work_of_separation_J_per_m2": "The energy to part the interface into two relaxed slabs, with the film still strained.", "shortest_distance_across_A": "The shortest distance between an atom of the substrate and one of the film.", "interface_dipole_eV": "How far joining raises the film's levels against the substrate's, from where a common vacuum level puts them."}, "search": ["the learned potential PET-MAD, with D3's dispersion, relaxed 96 placings of 6 pairs of endings, and has a work of separation of 1.23 J/m² for this one, against its own bare slabs", "La₃TaO₇ ends, before relaxing and in one cell of its face, in La, LaO at 0.6 Å, O₃ at 1.1 Å, LaO₃ at 2.8 Å (the cut goes through a plane of La₂, and leaves it partly filled, with La)", "RhTe ends, before relaxing and in one cell of its face, in Rh, RhTe at 1.4 Å, Te at 1.7 Å, Rh at 3.0 Å"], "other_endings": ["with La₃TaO₇ ending in O, La at 0.7 Å, La at 1.1 Å, O₃ at 1.8 Å (the cut goes through a plane of La₂, and leaves it partly filled, with La), the search's own cells rank 0.14 J/m² behind in the same DFT, and that pair was taken no further", "with La₃TaO₇ ending in O, La at 0.5 Å, La at 1.0 Å, O at 1.6 Å (the cut goes through a plane of O₃, and leaves it partly filled, with O), the search's own cells rank 0.34 J/m² behind in the same DFT, and that pair was taken no further"], "bonding": "shortest distance across 1.94 Å (Rh–O, the film's atom first); contacts within 1.17 times their covalent radii and 0.7 Å of both atoms' shortest: Rh–O 4.8 per nm² at 1.94–2.24 Å, Rh–La 3.8 per nm² at 3.14–3.85 Å, Te–La 6.7 per nm² at 3.31–3.82 Å", "structure": {"cell_A": [[0.0, 7.749, 0.0], [-13.471, 0.0, 0.0], [0.0, 0.0, 43.2]], "symbols": "La La O O O O O O O La Ta Ta La O O O O O O O La La La La O O O O O O O La Ta Ta La O O O O O O O La La La La O O O O O O O La Ta Ta La O O O O O O O La La La La O O O O O O O La Ta Ta La O O O O O O O La La La La O O O O O O O La Ta Ta La O O O O O O O La La La La O O O O O O O La Ta Ta La O O O O O O O La La Te Rh Te Rh Te Rh Te Rh Te Rh Te Rh Te Rh Te Rh Te Rh Te Rh Te Rh Te Rh Te Rh Te Rh Te Rh Te Rh Te Rh Te Rh Te Rh Te Rh Te Rh Te Rh Te Rh Te Rh Te Rh Te Rh Te Rh Te Rh Te Rh Te Rh Te Rh Te Rh", "substrate_atoms": 132, "positions_from_the_learned_potential_A": [[-5.81, 7.46, 6.58], [-2.54, 2.22, 7.12], [-0.37, 5.9, 6.87], [-0.39, 1.55, 7.07], [-3.84, 4.07, 7.45], [-3.55, 0.12, 7.38], [-4.23, 1.98, 9.12], [-5.83, 4.2, 9.58], [-5.71, 7.4, 9.0], [-0.91, 5.72, 9.06], [-3.78, 0.05, 9.38], [-3.95, 3.96, 9.35], [-6.75, 1.91, 9.46], [-1.92, 3.41, 9.18], [-1.88, 0.31, 9.65], [-3.46, 5.85, 9.68], [-3.84, 3.67, 11.35], [-4.13, 0.25, 11.3], [-0.63, 5.85, 11.45], [-0.37, 1.94, 11.8], [-5.04, 5.81, 11.99], [-1.68, 0.0, 12.45], [-1.68, 3.87, 12.45], [-5.05, 1.94, 12.91], [-2.99, 5.81, 13.1], [-2.78, 1.94, 13.42], [-5.94, 4.14, 13.64], [-5.94, 7.48, 13.64], [-6.59, 1.94, 15.17], [-1.51, 4.14, 15.19], [-1.51, 7.48, 15.19], [-3.37, 5.81, 15.41], [-6.31, 0.0, 15.57], [-6.31, 3.87, 15.57], [-2.52, 1.94, 15.74], [-4.38, 3.61, 15.95], [-4.38, 0.27, 15.95], [-6.04, 5.81, 15.98], [-6.68, 3.61, 17.51], [-6.68, 0.27, 17.51], [-3.11, 5.81, 17.72], [-2.9, 1.94, 18.04], [-0.84, 5.81, 18.24], [-4.21, 0.0, 18.69], [-4.21, 3.87, 18.69], [-0.85, 1.94, 19.15], [-5.61, 5.75, 19.45], [-5.3, 1.96, 19.75], [-1.76, 4.18, 19.79], [-1.92, 7.52, 19.69], [-2.39, 2.0, 21.33], [-4.03, 4.14, 21.36], [-4.1, 7.48, 21.26], [-5.8, 5.78, 21.83], [-2.09, 0.01, 21.69], [-2.13, 3.9, 21.7], [-4.9, 1.9, 22.15], [-0.16, 3.62, 22.08], [-0.18, 0.35, 21.74], [-1.73, 5.87, 22.11], [-2.39, 3.83, 23.64], [-2.74, 0.28, 23.46], [-5.21, 5.3, 24.0], [-5.62, 1.97, 24.52], [-3.17, 5.98, 24.42], [-7.86, 1.93, 24.18], [-12.54, 7.46, 6.58], [-9.27, 2.22, 7.12], [-7.1, 5.9, 6.87], [-7.12, 1.55, 7.07], [-10.58, 4.07, 7.45], [-10.29, 0.12, 7.38], [-10.97, 1.98, 9.12], [-12.56, 4.2, 9.58], [-12.45, 7.4, 9.0], [-7.65, 5.72, 9.06], [-10.51, 0.05, 9.38], [-10.69, 3.96, 9.35], [-0.01, 1.91, 9.46], [-8.65, 3.41, 9.18], [-8.61, 0.31, 9.65], [-10.19, 5.85, 9.68], [-10.58, 3.67, 11.35], [-10.86, 0.25, 11.3], [-7.37, 5.85, 11.45], [-7.11, 1.94, 11.8], [-11.78, 5.81, 11.99], [-8.42, 0.0, 12.45], [-8.42, 3.87, 12.45], [-11.79, 1.94, 12.91], [-9.73, 5.81, 13.1], [-9.51, 1.94, 13.42], [-12.67, 4.14, 13.64], [-12.67, 7.48, 13.64], [-13.32, 1.94, 15.17], [-8.25, 4.14, 15.19], [-8.25, 7.48, 15.19], [-10.1, 5.81, 15.41], [-13.05, 0.0, 15.57], [-13.05, 3.87, 15.57], [-9.26, 1.94, 15.74], [-11.11, 3.61, 15.95], [-11.11, 0.27, 15.95], [-12.77, 5.81, 15.98], [-13.42, 3.61, 17.51], [-13.42, 0.27, 17.51], [-9.85, 5.81, 17.72], [-9.63, 1.94, 18.04], [-7.57, 5.81, 18.24], [-10.94, 0.0, 18.69], [-10.94, 3.87, 18.69], [-7.58, 1.94, 19.15], [-12.3, 5.82, 19.4], [-12.01, 1.95, 19.66], [-8.55, 4.12, 19.74], [-8.51, 7.49, 19.76], [-9.17, 1.91, 21.37], [-10.78, 4.14, 21.28], [-10.77, 7.44, 21.29], [-12.56, 5.86, 21.71], [-8.84, 7.7, 21.66], [-8.86, 3.89, 21.64], [-11.75, 1.89, 22.03], [-7.01, 3.39, 22.03], [-7.0, 0.42, 22.15], [-8.45, 5.79, 22.09], [-9.31, 3.67, 23.57], [-9.36, 0.18, 23.57], [-12.04, 5.5, 24.05], [-12.27, 2.1, 24.23], [-9.77, 5.79, 24.4], [-0.19, 3.76, 24.52], [-2.91, 1.95, 36.62], [-1.14, 3.89, 35.93], [-12.89, 1.95, 36.35], [-3.86, 3.88, 34.93], [-1.68, 3.89, 33.46], [-13.36, 1.95, 33.74], [-4.69, 1.95, 33.19], [-2.19, 1.95, 31.8], [-13.28, 1.96, 30.63], [-4.74, 1.98, 30.44], [-2.89, 3.91, 30.02], [-0.41, 3.86, 28.76], [-4.67, 2.06, 27.54], [-2.86, 3.98, 27.37], [-1.13, 1.89, 27.05], [-5.29, 3.83, 25.74], [-9.64, 3.88, 36.62], [-7.87, 5.82, 35.93], [-6.16, 3.88, 36.35], [-10.6, 5.82, 34.93], [-8.42, 5.83, 33.46], [-6.62, 3.89, 33.74], [-11.42, 3.89, 33.19], [-8.92, 3.89, 31.8], [-6.55, 3.9, 30.58], [-11.45, 3.87, 30.36], [-9.55, 5.8, 30.08], [-7.11, 5.82, 28.75], [-11.45, 3.81, 27.56], [-9.57, 5.75, 27.39], [-7.73, 3.88, 26.93], [-12.08, 5.95, 26.19], [-2.91, 5.82, 36.62], [-1.14, 0.01, 35.93], [-12.89, 5.82, 36.35], [-3.86, 0.01, 34.93], [-1.68, 0.01, 33.46], [-13.36, 5.83, 33.74], [-4.69, 5.82, 33.19], [-2.19, 5.82, 31.8], [-13.28, 5.81, 30.63], [-4.76, 5.83, 30.51], [-2.93, 0.01, 30.05], [-0.46, 0.03, 28.89], [-4.87, 5.87, 27.34], [-2.95, 0.02, 27.39], [-1.09, 5.91, 27.06], [-5.39, 0.26, 25.87], [-9.64, 0.01, 36.62], [-7.87, 1.95, 35.93], [-6.16, 0.01, 36.35], [-10.6, 1.95, 34.93], [-8.42, 1.95, 33.46], [-6.62, 0.02, 33.74], [-11.42, 0.01, 33.19], [-8.92, 0.01, 31.8], [-6.54, 0.02, 30.58], [-11.45, 0.0, 30.48], [-9.56, 1.96, 30.04], [-7.06, 1.95, 28.72], [-11.36, 7.71, 27.86], [-9.52, 1.94, 27.37], [-7.77, 7.73, 26.94], [-12.06, 1.67, 26.19]], "relaxed_positions_A": [[-5.81, 7.46, 6.58], [-2.54, 2.22, 7.12], [-0.37, 5.9, 6.87], [-0.39, 1.55, 7.07], [-3.84, 4.07, 7.45], [-3.55, 0.12, 7.38], [-4.23, 1.98, 9.12], [-5.83, 4.2, 9.58], [-5.71, 7.4, 9.0], [-0.91, 5.72, 9.06], [-3.78, 0.05, 9.38], [-3.95, 3.96, 9.35], [-6.75, 1.91, 9.46], [-1.92, 3.41, 9.18], [-1.88, 0.31, 9.65], [-3.46, 5.85, 9.68], [-3.84, 3.67, 11.35], [-4.13, 0.25, 11.3], [-0.63, 5.85, 11.45], [-0.37, 1.94, 11.8], [-5.04, 5.81, 11.99], [-1.68, 0.0, 12.45], [-1.68, 3.87, 12.45], [-5.05, 1.94, 12.91], [-2.99, 5.81, 13.1], [-2.78, 1.94, 13.42], [-5.94, 4.14, 13.64], [-5.94, 7.48, 13.64], [-6.59, 1.94, 15.17], [-1.51, 4.14, 15.19], [-1.51, 7.48, 15.19], [-3.37, 5.81, 15.41], [-6.31, 0.0, 15.57], [-6.31, 3.87, 15.57], [-2.52, 1.94, 15.74], [-4.38, 3.61, 15.95], [-4.38, 0.27, 15.95], [-6.04, 5.81, 15.98], [-6.68, 3.61, 17.51], [-6.68, 0.27, 17.51], [-3.11, 5.81, 17.72], [-2.9, 1.94, 18.04], [-0.84, 5.81, 18.24], [-4.21, 0.0, 18.69], [-4.21, 3.87, 18.69], [-0.85, 1.94, 19.15], [-5.62, 5.74, 19.48], [-5.3, 1.96, 19.78], [-1.75, 4.19, 19.83], [-1.93, 7.53, 19.72], [-2.38, 2.0, 21.35], [-4.04, 4.14, 21.42], [-4.1, 7.46, 21.31], [-5.81, 5.77, 21.83], [-2.08, 0.01, 21.7], [-2.13, 3.91, 21.72], [-4.89, 1.88, 22.14], [-0.16, 3.59, 22.14], [-0.18, 0.35, 21.76], [-1.71, 5.88, 22.15], [-2.4, 3.86, 23.68], [-2.76, 0.32, 23.47], [-5.23, 5.31, 24.09], [-5.59, 2.01, 24.61], [-3.18, 6.03, 24.41], [-7.85, 1.94, 24.15], [-12.54, 7.46, 6.58], [-9.27, 2.22, 7.12], [-7.1, 5.9, 6.87], [-7.12, 1.55, 7.07], [-10.58, 4.07, 7.45], [-10.29, 0.12, 7.38], [-10.97, 1.98, 9.12], [-12.56, 4.2, 9.58], [-12.45, 7.4, 9.0], [-7.65, 5.72, 9.06], [-10.51, 0.05, 9.38], [-10.69, 3.96, 9.35], [-0.01, 1.91, 9.46], [-8.65, 3.41, 9.18], [-8.61, 0.31, 9.65], [-10.19, 5.85, 9.68], [-10.58, 3.67, 11.35], [-10.86, 0.25, 11.3], [-7.37, 5.85, 11.45], [-7.11, 1.94, 11.8], [-11.78, 5.81, 11.99], [-8.42, 0.0, 12.45], [-8.42, 3.87, 12.45], [-11.79, 1.94, 12.91], [-9.73, 5.81, 13.1], [-9.51, 1.94, 13.42], [-12.67, 4.14, 13.64], [-12.67, 7.48, 13.64], [-13.32, 1.94, 15.17], [-8.25, 4.14, 15.19], [-8.25, 7.48, 15.19], [-10.1, 5.81, 15.41], [-13.05, 0.0, 15.57], [-13.05, 3.87, 15.57], [-9.26, 1.94, 15.74], [-11.11, 3.61, 15.95], [-11.11, 0.27, 15.95], [-12.77, 5.81, 15.98], [-13.42, 3.61, 17.51], [-13.42, 0.27, 17.51], [-9.85, 5.81, 17.72], [-9.63, 1.94, 18.04], [-7.57, 5.81, 18.24], [-10.94, 0.0, 18.69], [-10.94, 3.87, 18.69], [-7.58, 1.94, 19.15], [-12.3, 5.82, 19.43], [-12.0, 1.95, 19.69], [-8.56, 4.12, 19.77], [-8.52, 7.49, 19.79], [-9.16, 1.91, 21.43], [-10.79, 4.13, 21.34], [-10.77, 7.44, 21.36], [-12.57, 5.85, 21.72], [-8.84, 7.69, 21.69], [-8.87, 3.9, 21.66], [-11.73, 1.89, 22.03], [-7.01, 3.39, 22.09], [-6.99, 0.41, 22.2], [-8.44, 5.79, 22.12], [-9.31, 3.68, 23.62], [-9.34, 0.17, 23.63], [-12.08, 5.45, 24.13], [-12.32, 1.99, 24.3], [-9.79, 5.78, 24.43], [-0.23, 3.71, 24.54], [-2.91, 1.96, 36.74], [-1.14, 3.9, 36.05], [-12.89, 1.96, 36.47], [-3.86, 3.9, 35.05], [-1.69, 3.9, 33.58], [-13.36, 1.97, 33.86], [-4.69, 1.96, 33.31], [-2.19, 1.96, 31.92], [-13.3, 1.98, 30.7], [-4.74, 1.98, 30.59], [-2.88, 3.92, 30.16], [-0.39, 3.9, 28.85], [-4.7, 2.07, 27.6], [-2.91, 3.98, 27.56], [-1.12, 1.92, 27.17], [-5.24, 3.87, 25.81], [-9.64, 3.9, 36.74], [-7.88, 5.84, 36.05], [-6.16, 3.9, 36.47], [-10.6, 5.83, 35.05], [-8.42, 5.84, 33.58], [-6.62, 3.91, 33.86], [-11.42, 3.9, 33.31], [-8.92, 3.9, 31.92], [-6.55, 3.91, 30.67], [-11.46, 3.88, 30.5], [-9.56, 5.81, 30.21], [-7.11, 5.85, 28.87], [-11.45, 3.85, 27.63], [-9.61, 5.77, 27.56], [-7.73, 3.9, 27.06], [-12.08, 5.98, 26.24], [-2.91, 5.84, 36.74], [-1.14, 0.03, 36.05], [-12.89, 5.84, 36.47], [-3.86, 0.02, 35.05], [-1.69, 0.03, 33.58], [-13.36, 5.84, 33.86], [-4.69, 5.84, 33.31], [-2.19, 5.84, 31.92], [-13.29, 5.82, 30.69], [-4.76, 5.84, 30.64], [-2.94, 0.02, 30.19], [-0.45, 0.04, 28.96], [-4.9, 5.93, 27.39], [-2.97, 0.06, 27.57], [-1.14, 5.92, 27.11], [-5.43, 0.3, 25.93], [-9.64, 0.02, 36.74], [-7.88, 1.96, 36.05], [-6.16, 0.02, 36.47], [-10.6, 1.96, 35.05], [-8.42, 1.96, 33.58], [-6.62, 0.03, 33.86], [-11.42, 0.03, 33.31], [-8.92, 0.03, 31.92], [-6.55, 0.02, 30.66], [-11.46, 0.04, 30.58], [-9.56, 1.98, 30.19], [-7.04, 1.96, 28.83], [-11.39, 7.72, 27.93], [-9.57, 2.0, 27.6], [-7.82, 7.75, 27.02], [-11.75, 1.69, 26.13]], "largest_force_eV_per_A": 0.055}, "notes_on_the_results": {"warnings": ["La₃TaO₇'s bare levels, and so the dipole, are those of its partly filled plane, and may be far from a real surface's. So may the line-up, where the crystals hardly bond.", "The joined cell has rearranged, moving an atom of La in La₃TaO₇ by 2.4 Å, and another search could end elsewhere.", "Alone, the slab of La₃TaO₇ has rearranged, moving an atom of La by 2.3 Å. Its bare levels are that slab's, and the work is measured against it.", "Alone, the slab of RhTe has rearranged, moving an atom of Rh by 2.5 Å. Its bare levels are that slab's, and the work is measured against it.", "The joined cell is the search's own, and wasn't started again from the lower bare film, so it may not be the lowest. A lower one would have a higher work, and could have another line-up and dipole.", "The comparison with measurements had each search's own bare slabs and joined cell, so it doesn't test a work that is found this way."]}, "run_times": ["structure search with the learned potential PET-MAD and D3 (196 atoms): 752 s on 16 vCPUs (Intel Xeon).", "r²SCAN+rVV10 potentials and edges of a bulk crystal in our DFT code (22 atoms): 7 s on 16 vCPUs (AMD EPYC).", "HSE06 band edges of a bulk crystal in our DFT code (22 atoms): 7 s on 60 vCPUs (AMD EPYC).", "r²SCAN+rVV10 relaxation of a slab in our DFT code, 7 runs (64 to 196 atoms): 148 to 2,268 s each on 16 vCPUs (AMD EPYC, Intel Xeon).", "r²SCAN+rVV10 single point of a slab in our DFT code, 3 runs (196 atoms): 521 to 919 s each on 60 vCPUs (AMD EPYC, Intel Xeon).", "r²SCAN+rVV10 single point of a slab in our DFT code, 4 runs (64 to 132 atoms): 77 to 302 s each on 16 vCPUs (AMD EPYC).", "r²SCAN+rVV10 relaxation of the film that starts from the table's slab in our DFT code (64 atoms): 79 s on 16 vCPUs (Intel Xeon).", "r²SCAN+rVV10 single point of the film that starts from the table's slab in our DFT code (64 atoms): 258 s on 16 vCPUs (Intel Xeon).", "HSE06 band edges of La₃TaO₇, at listed points and over the zone, in our DFT code (22 atoms): 24 s on 16 vCPUs (AMD EPYC)."]}